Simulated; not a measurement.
{"formula": "Cu2MoTe4", "space_group": "I-42m", "property": "Seebeck coefficient against doping and temperature", "of": {"carriers": "holes"}, "method": {"name": "Boltzmann equation at a constant relaxation time, on r²SCAN's bands with spin–orbit coupling and without rVV10", "program": "The DFT code and BoltzTraP2 26.3.1", "known_error": "In our tests on 18 doped crystals with gaps under 1 eV in r²SCAN, it missed 76 measured coefficients by 24 μV/K in the median, and nine in ten by under 100."}, "notes": ["BoltzTraP2 interpolated the bands from 126 k-points that symmetry leaves distinct, and misses further points near the edges by about 2 meV.", "The undoped values hang on the gap, and the coefficient above all on the assumption that electrons and holes have the same relaxation time. At 300 K they hold only for a perfect crystal, since a real one's defects can outnumber so few carriers.", "Each mass is that of one parabolic band with as many holes and the same conductivity or Seebeck coefficient. Those are of the holes alone, and count the undoped crystal's own among them.", "The values without an axis are for grains of all orientations side by side.", "While one sign of carrier conducts, the coefficient depends on how the relaxation time changes with energy, and not on its length. The second set of values has scattering in proportion to the density of states, which in doped crystals missed measurements by more, nearly always falling short, and sometimes had the wrong sign.", "Doping only moves the Fermi level in the static crystal's bands, which is crude at 10²¹ per cm³. Phonon drag and polarons are left out, and whether the crystal can be so doped or so heated isn't calculated.", "The remaining notes are on the crystal's structure and ground state.", "r²SCAN+rVV10 puts Cu's and Ag's filled d levels too high, so such a compound's gap is typically 0.6 to 1.1 eV too narrow, and can close."], "caution": "Some of these results are doubtful; see the notes after them.", "structure": {"cell": {"a": 5.726, "c": 11.769}, "sites": [["Cu", "4c", 0, 0.5, 0], ["Mo", "2a", 0, 0, 0], ["Te", "8i", 0.2514, 0.2514, 0.1331]], "relaxed_in": "r²SCAN+rVV10", "starting_structure": "a guess, made by putting other elements into a structure that a learned potential had relaxed, and scaling its cell"}, "values": {"net_doping_per_cm3": [1e+18, 1e+19, 1e+20, 1e+21], "seebeck_coefficient_microvolt_per_K": {"300 K": [468, 276, 123, 42], "600 K": [252, 364, 207, 82], "900 K": [148, 202, 253, 115]}, "seebeck_coefficient_with_scattering_by_density_of_states_microvolt_per_K": {"300 K": [397, 204, 55, 8], "600 K": [348, 297, 130, 20], "900 K": [245, 249, 178, 40]}, "seebeck_coefficient_by_axis_microvolt_per_K": {"a": {"300 K": [478, 286, 132, 38], "600 K": [273, 374, 213, 75], "900 K": [177, 225, 255, 109]}, "c": {"300 K": [429, 234, 65, 86], "600 K": [130, 304, 165, 142], "900 K": [-24, 57, 238, 164]}}, "conductivity_over_relaxation_time_1e18_per_ohm_m_s": {"300 K": [0.052, 0.51, 4.3, 30], "600 K": [0.15, 0.44, 3.8, 29], "900 K": [0.97, 1.1, 3.5, 27]}, "conductivity_over_relaxation_time_by_axis_1e18_per_ohm_m_s": {"a": {"300 K": [0.062, 0.61, 5.6, 42], "600 K": [0.19, 0.57, 5.1, 39], "900 K": [1.2, 1.4, 4.7, 36]}, "c": {"300 K": [0.032, 0.3, 1.8, 7.7], "600 K": [0.065, 0.18, 1.3, 9.0], "900 K": [0.42, 0.45, 1.1, 9.5]}}, "undoped_seebeck_coefficient_microvolt_per_K": {"300 K": 293, "600 K": 174, "900 K": 141}, "undoped_seebeck_coefficient_with_scattering_by_density_of_states_microvolt_per_K": {"300 K": 575, "600 K": 335, "900 K": 244}, "undoped_seebeck_coefficient_by_axis_microvolt_per_K": {"a": {"300 K": 314, "600 K": 198, "900 K": 171}, "c": {"300 K": 216, "600 K": 40, "900 K": -33}}, "undoped_conductivity_over_relaxation_time_1e18_per_ohm_m_s": {"300 K": 0.00071, "600 K": 0.13, "900 K": 0.96}, "undoped_conductivity_over_relaxation_time_by_axis_1e18_per_ohm_m_s": {"a": {"300 K": 0.00083, "600 K": 0.17, "900 K": 1.2}, "c": {"300 K": 0.00046, "600 K": 0.06, "900 K": 0.42}}, "undoped_carriers_of_each_sign_per_cm3": {"300 K": 9400000000000000.0, "600 K": 2.2e+18, "900 K": 2e+19}, "fermi_level_below_the_valence_band_top_eV": {"300 K": [-0.08, -0.01, 0.08, 0.29], "600 K": [-0.17, -0.1, 0.04, 0.27], "900 K": [-0.15, -0.14, -0.02, 0.24]}, "conductivity_mass_in_electron_masses": {"300 K": [0.55, 0.56, 0.65, 0.92], "600 K": [0.68, 0.69, 0.74, 0.97], "900 K": [0.81, 0.81, 0.84, 1.0]}, "seebeck_mass_in_electron_masses": {"300 K": [0.82, 0.84, 1.0, 1.4], "600 K": [1.0, 1.0, 1.1, 1.4], "900 K": [1.2, 1.2, 1.2, 1.4]}, "highest_power_factor_over_relaxation_time_1e10_W_per_m_K2_s": {"300 K": 6.6, "600 K": 20, "900 K": 36}, "doping_at_that_power_factor_per_cm3": {"300 K": 1e+20, "600 K": 7e+20, "900 K": 7e+20}, "seebeck_coefficient_at_that_power_factor_microvolt_per_K": {"300 K": 107, "600 K": 94, "900 K": 132}, "with_a_coefficient_of_at_least_100_microvolt_per_K": {"highest_power_factor_over_relaxation_time_1e10_W_per_m_K2_s": {"600 K": 20}, "doping_at_that_power_factor_per_cm3": {"600 K": 6e+20}, "seebeck_coefficient_at_that_power_factor_microvolt_per_K": {"600 K": 102}}, "gap_of_these_bands_eV": 0.42}, "ground_state": {"method": "r²SCAN+rVV10", "program": "dft", "energy_above_hull_meV_per_atom": 53, "magnetic_order": "none"}, "notes_on_the_results": {"notes": ["The undoped crystal's own electrons and holes change the coefficient by 10 μV/K or more up to 10¹⁹ per cm³ at 600 K and up to 10²⁰ at 900 K, and the second set's often at heavier doping and lower temperature too. Those values hang on the gap, and on giving electrons and holes the same relaxation time. r²SCAN usually makes a gap too narrow. HSE06 gives these bands a gap of 0.71 eV.", "The bands have a gap of 0.42 eV, against a gap of 0.50 eV without spin–orbit coupling.", "Within 0.3 eV of their top, the valence bands have maxima at the zone-boundary point k = (0.5, 0.5, 0) (2 valleys) and at the zone-boundary point k = (0.5, 0.5, 0) (2 valleys, 0.20 eV lower). Here k is in the reciprocal axes of the conventional cell. Valleys with a barrier of under 15 meV between them count as one.", "The highest power factor is sought among the dopings of 10¹⁷ to 10²¹ per cm³ that give the coefficient the carriers' own sign, and leave the Fermi level within 0.5 eV of the gap. At 600 K its coefficient is under 100 μV/K in size, so the carriers' own conduction of heat would leave a poor thermoelectric."]}, "run_times": {"this_property": ["r²SCAN single point, 2 runs (7 atoms): 9 s (75 k-points) and 15 s (200 k-points) on 4 vCPUs (AMD EPYC).", "r²SCAN single point with band energies, 2 runs (7 atoms, 147 k-points): 12 s (bands at 7 k-points) and 22 s (bands at 71 k-points) on 4 vCPUs (AMD EPYC).", "r²SCAN+SOC single point with band energies, 3 runs (7 atoms, 5×5×5 k-mesh): from 22 s (bands at 27 k-points) to 53 s (bands at 105 k-points) on 16 vCPUs (Intel Xeon), summing to 1.7 min.", "BoltzTraP2, band interpolation and Boltzmann transport (7 atoms, 16 bands, 126 irreducible k-points): 8 s on 4 vCPUs (AMD EPYC).", "BoltzTraP2, band interpolation and search for valleys (7 atoms, 16 bands, 126 irreducible k-points): 4 s on 4 vCPUs (AMD EPYC).", "Together these used 32 vCPU-minutes."]}}